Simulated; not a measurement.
{"formula": "WMo15", "space_group": "Cmmm", "property": "plasma frequency and Fermi velocity", "method": {"name": "r²SCAN", "program": "The DFT code and BoltzTraP2 26.3.1", "known_error": "In our tests on 28 metals, its plasma frequencies missed the measured ones by 13% in the median and were mostly too high, most of all in the magnets Fe and FeSn, at 1.7 and 2.6 times the measured."}, "notes": ["BoltzTraP2 interpolated the bands from 14580 irreducible k-points. The sums over the Fermi surface are at 300 K, without spin–orbit coupling. The plasma frequency is Drude's, unscreened. All electrons are taken to have one mean free path λ, which isn't calculated. Correlations that make electrons heavier are left out."], "values": {"plasma_frequency_eV": 8.14, "rms_fermi_velocity_1e5_m_per_s": 8.63, "resistivity_times_mean_free_path_1e-16_ohm_m2": 6.8, "lowest_plasma_frequency_eV": 8.06, "highest_plasma_frequency_eV": 8.23, "resistivity_times_mean_free_path_along_best_axis_1e-16_ohm_m2": 6.61, "resistivity_times_mean_free_path_along_worst_axis_1e-16_ohm_m2": 6.98}, "structure": {"cell": {"a": 6.304, "b": 8.916, "c": 8.915}, "sites": [["W", "2a", 0, 0, 0], ["Mo", "2b", 0.5, 0, 0], ["Mo", "2c", 0.5, 0, 0.5], ["Mo", "2d", 0, 0, 0.5], ["Mo", "4e", 0.25, 0.25, 0], ["Mo", "4f", 0.25, 0.25, 0.5], ["Mo", "8n", 0, 0.2496, 0.2501], ["Mo", "8o", 0.2502, 0, 0.2501]], "relaxed_in": "r²SCAN", "starting_structure": "a guess, made by putting other elements into another crystal's structure, and relaxing or resizing it with learned potentials"}, "ground_state": {"method": "r²SCAN", "program": "dft", "energy_above_hull_meV_per_atom": 3, "magnetic_order": "none"}, "notes_on_the_results": {"notes": ["The plasma frequency is 8.23 eV along a, 8.12 along b and 8.06 along c, with a root mean square of 8.14. On their own k-mesh, these sums have 0.53 states per eV and atom at the Fermi level.", "The resistivity times λ is 6.61 × 10⁻¹⁶ Ω m² along a, 6.81 along b and 6.98 along c, with a harmonic mean of 6.80."]}, "run_times": {"this_property": ["r²SCAN single point with band energies, 46 runs (16 atoms, 245 k-points): from 16 s (bands at 64 k-points) to 52 s (bands at 694 k-points) on 16 vCPUs (AMD EPYC), summing to 29 min.", "BoltzTraP2, band interpolation and Boltzmann transport, 5 runs (16 atoms): from 14 s (19 bands, 64 irreducible k-points) to 65 s (22 bands, 2,496 irreducible k-points) on 4 vCPUs (AMD EPYC), summing to 2.6 min.", "BoltzTraP2, band interpolation and Boltzmann transport, 2 runs (16 atoms, 22 bands): 4.2 min (6,743 irreducible k-points) and 16 min (14,580 irreducible k-points) on 32 vCPUs.", "Together these used 19 vCPU-hours."]}}